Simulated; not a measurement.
{"property": "how strain changes a point defect's energies", "host": "wurtzite GaN", "formula": "GaN", "defect": "As on a site of N paired with Zn on a site of Ga", "symbol": "As_N–Zn_Ga", "method": "Plane-wave PAW DFT, in a supercell of 300 sites with one k-point at Γ, Gaussian smearing of 0.01 eV and no symmetry, at 0 K and without vibrations, dispersion or spin–orbit coupling. Each charge starts from its own lowest site, structure and spin, which a search of many sites, rebonded shapes and random moves had found in r²SCAN and HSE06, without strain and with an older build. HSE06 relaxed the atoms to 0.005 eV/Å without strain, and to 0.01 at each strain of the series. DD-r²SCAN and r²SCAN each moved the atoms again, without strain. Each method has its own lattice and elastic constants, and its cutoff's middle is 510 eV in HSE06, 570 eV in DD-r²SCAN and 570 eV in r²SCAN. DD-r²SCAN is a dielectric-dependent global hybrid on r²SCAN, whose 18.4% of exact exchange is the inverse of r²SCAN's optical permittivity. G₀W₀ gives only the slope of the host's gap, on r²SCAN's orbitals and lattice and among 6×6×2 k-points, and warned that its gap or screening isn't converged. Each relaxed cell was searched for lower electronic states, with an open shell's net spin held. A strained one starts from the unstrained structure and magnetic order, so another form may come lower under strain. Dipoles come from the stress less the perfect supercell's, averaged over the defect's own symmetry. Charged formation energies have Kumagai and Oba's correction, with r²SCAN's static permittivity and its slope in the strain. Their dipoles take the band edge's own slope, in place of the program's estimated offset.", "known_error": "Against measurements, and as a share of their mean size, HSE06 missed the volumes of 12 dopants in Si, Ge, GaAs and diamond by 20% on average, the pressure shifts of 16 levels in Si, Ge, GaAs and InP by 19%, and the traceless dipoles of 6 defects in Si and diamond by 26%, with every clear sign right. Most of those levels' shifts are largely the band's own. No other host was checked, and so no oxide or nitride.", "definitions": "Strain and stress are positive in tension. The conventional cell's a lies along x and its b in the plane of x and y, and tensors are listed as xx, yy, zz, yz, xz and xy. The elastic dipole is minus the formation energy's slope in the strain, with the atoms' chemical potentials fixed. The relaxation volume is that energy's slope in the pressure, where 1 Å³ is 6.24 meV/GPa. It's the crystal's change of volume at a fixed number of sites. An atom's listed neighbours are only its nearest, and may leave out bonds that are over about a tenth longer. A charged defect's values depend on where its electrons go, and have the Fermi level tied to the valence band's top unless they name the conduction band. Where a strain splits either edge, dipoles and slopes take its mean, while the series takes the highest valence state and the lowest conduction one. Under biaxial strain the crystal is a film on the named plane with a free face, and under uniaxial stress a bar along the named direction with free sides, both by linear elasticity. Slopes are for the printed orientation under each equivalent plane or direction. The series takes at each sign the one that lowers the energy most, as if the defect could turn. Each charge is oriented and turned by itself, so the difference of two charges' printed slopes needn't be a level's. The values hold only for the printed form and its copies under the host's symmetry. Any form on an unlike site or along an unlike bond (basal instead of along c, or the reverse) wasn't strained, though it can lie close in energy and have slopes of the other sign.", "notes": ["At the charge +1: Another spin lay close in the search, so the spin is uncertain.", "By the search it can also take the charge +3, at which it wasn't strained.", "At a biaxial strain of +2% in HSE06, the charge +1 may have changed its form, as its energy is 17 meV lower than the stresses account for.", "At a biaxial strain of +2% in HSE06, the search took the charge +1 to another electronic state, 0.01 eV lower."], "host_crystal": {"space_group": "P6_3mc", "a_b_c_Å": {"HSE06": [3.185, 3.185, 5.178], "DD-r²SCAN": [3.171, 3.171, 5.157], "r²SCAN": [3.184, 3.184, 5.184]}, "volume_per_atom_Å3": {"HSE06": 11.37, "DD-r²SCAN": 11.23, "r²SCAN": 11.38}, "bulk_modulus_GPa": {"HSE06": 199, "DD-r²SCAN": 209, "r²SCAN": 196}, "elastic_constants_in_HSE06_GPa": {"C11": 368, "C12": 134, "C13": 96, "C33": 402, "C44": 101, "C66": 117}, "band_gap_eV": {"HSE06": 3.22, "DD-r²SCAN": 3.81, "r²SCAN": 2.37}, "gap_under_pressure_meV_per_GPa": {"HSE06": 38.6, "DD-r²SCAN": 37.6, "r²SCAN": 35.7, "G₀W₀": 46.2}, "dipole_to_add_per_unit_charge_for_the_conduction_band_in_HSE06_eV": [5.9, 5.9, 11.2, 0.0, 0.0, 0.0]}, "states": [{"charge": 1, "net_spin_μB": 0, "structure_in_HSE06": {"point_group_within_0.1_Å": "m", "in_words": "One As has 3 Ga at 2.32 Å and 1 Zn at 2.40 Å, and lies on a site of N, which in the perfect crystal has 4 neighbours at a mean 1.95 Å. One Zn has 3 N at 1.94 Å and 1 As at 2.40 Å, and lies 0.52 Å from a site of Ga, which in the perfect crystal has 4 neighbours at a mean 1.95 Å. The host's other largest moves are Ga by 0.40 Å, Ga by 0.34 Å and Ga by 0.34 Å.", "nearest_atoms_Å": ["As -0.97 -0.56 -0.42", "Zn 0.97 0.56 0.42", "N 2.21 -0.65 -0.44", "N 0.54 2.24 -0.44", "N 0.55 0.32 2.30", "Ga -2.85 0.53 0.39", "Ga -0.99 -0.57 -2.75", "Ga -0.96 -2.73 0.39"]}, "Bader_charges_and_volumes_in_HSE06": "As -0.52 e and 21.7 Å³; Zn +1.01 e and 10.3 Å³; the perfect host's Ga +1.69 e and 9.1 Å³; the perfect host's N -1.69 e and 13.7 Å³", "elastic_dipole_eV": {"HSE06": [16.3, 22.0, 23.5, -1.4, -2.5, -4.9], "DD-r²SCAN": [17.4, 21.7, 25.0, -1.2, -2.1, -3.7], "r²SCAN": [16.7, 21.3, 23.4, -1.2, -2.1, -3.9]}, "relaxation_volume_Å3": {"HSE06": 16.6, "DD-r²SCAN": 16.4, "r²SCAN": 16.7}, "relaxation_volume_with_the_Fermi_level_at_the_conduction_band_Å3": {"HSE06": 22.8, "DD-r²SCAN": 22.4, "r²SCAN": 22.4}, "slopes_of_the_formation_energy": {"meV_per_%_of_biaxial_strain": {"(0 0 1)": {"HSE06": -270, "DD-r²SCAN": -270, "r²SCAN": -270}}, "meV_per_%_of_strain_under_uniaxial_stress": {"[1 0 0], [1 1 0]": {"HSE06": -54, "DD-r²SCAN": -63, "r²SCAN": -61}, "[0 1 0]": {"HSE06": -167, "DD-r²SCAN": -147, "r²SCAN": -151}}}}, {"charge": 0, "net_spin_μB": 1, "structure_in_HSE06": {"point_group_within_0.04_Å": "m", "in_words": "One As has 3 Ga at 2.28 to 2.29 Å and 1 Zn at 2.36 Å, and lies on a site of N, which in the perfect crystal has 4 neighbours at a mean 1.95 Å. One Zn has 3 N at 1.96 to 1.97 Å and 1 As at 2.36 Å, and lies 0.47 Å from a site of Ga, which in the perfect crystal has 4 neighbours at a mean 1.95 Å. The host's other largest moves are Ga by 0.36 Å, Ga by 0.31 Å and Ga by 0.31 Å. The largest moments, in μB, are 0.41 on As and 0.11 on Zn.", "nearest_atoms_Å": ["As -0.96 -0.55 -0.41", "Zn 0.96 0.55 0.41", "N 2.28 -0.63 -0.43", "N 0.59 2.29 -0.43", "N 0.59 0.34 2.33", "Ga -2.83 0.51 0.37", "Ga -0.97 -2.70 0.37", "Ga -0.98 -0.56 -2.70"]}, "Bader_charges_and_volumes_in_HSE06": "As -0.76 e and 22.0 Å³; Zn +1.01 e and 10.3 Å³", "elastic_dipole_eV": {"HSE06": [18.5, 21.5, 24.0, -1.0, -1.7, -2.7], "DD-r²SCAN": [19.0, 22.2, 24.8, -1.0, -1.8, -2.7], "r²SCAN": [17.9, 20.9, 23.5, -0.9, -1.6, -2.6]}, "relaxation_volume_Å3": {"HSE06": 17.2, "DD-r²SCAN": 16.9, "r²SCAN": 17.0}, "slopes_of_the_formation_energy": {"meV_per_%_of_biaxial_strain": {"(0 0 1)": {"HSE06": -285, "DD-r²SCAN": -291, "r²SCAN": -277}}, "meV_per_%_of_strain_under_uniaxial_stress": {"[1 0 0], [1 1 0]": {"HSE06": -76, "DD-r²SCAN": -77, "r²SCAN": -73}, "[0 1 0]": {"HSE06": -137, "DD-r²SCAN": -140, "r²SCAN": -134}}}}, {"charge": -1, "net_spin_μB": 0, "structure_in_HSE06": {"point_group_within_0.1_Å": "m", "in_words": "One As has 3 Ga at 2.25 to 2.26 Å and 1 Zn at 2.27 Å, and lies on a site of N, which in the perfect crystal has 4 neighbours at a mean 1.95 Å. One Zn has 3 N at 2.00 Å and 1 As at 2.27 Å, and lies 0.41 Å from a site of Ga, which in the perfect crystal has 4 neighbours at a mean 1.95 Å.", "nearest_atoms_Å": ["As -0.92 -0.53 -0.39", "Zn 0.92 0.53 0.39", "N 2.34 -0.62 -0.43", "N 0.64 2.34 -0.43", "N 0.64 0.37 2.36", "Ga -2.80 0.46 0.33", "Ga -1.00 -2.66 0.33", "Ga -0.99 -0.57 -2.64"]}, "Bader_charges_and_volumes_in_HSE06": "As -1.03 e and 22.2 Å³; Zn +0.99 e and 10.4 Å³", "elastic_dipole_eV": {"HSE06": [21.4, 21.7, 25.5, -0.2, -0.3, -0.3], "DD-r²SCAN": [22.0, 22.3, 26.3, -0.2, -0.3, -0.3], "r²SCAN": [20.5, 20.8, 24.8, -0.2, -0.3, -0.2]}, "relaxation_volume_Å3": {"HSE06": 18.4, "DD-r²SCAN": 18.0, "r²SCAN": 18.0}, "relaxation_volume_with_the_Fermi_level_at_the_conduction_band_Å3": {"HSE06": 12.2, "DD-r²SCAN": 12.0, "r²SCAN": 12.3}, "slopes_of_the_formation_energy": {"meV_per_%_of_biaxial_strain": {"(0 0 1)": {"HSE06": -309, "DD-r²SCAN": -315, "r²SCAN": -296}}, "meV_per_%_of_strain_under_uniaxial_stress": {"[1 0 0], [1 1 0]": {"HSE06": -103, "DD-r²SCAN": -104, "r²SCAN": -98}, "[0 1 0]": {"HSE06": -109, "DD-r²SCAN": -110, "r²SCAN": -104}}}}], "levels": [{"transition": "(+1/0)", "above_the_valence_band_eV": {"HSE06": 0.47, "DD-r²SCAN": 0.63, "r²SCAN": 0.19}, "growth_of_its_distance_from_the_valence_band_meV_per_GPa": {"HSE06": 4, "DD-r²SCAN": 3, "r²SCAN": 2}, "growth_of_its_distance_from_the_conduction_band_meV_per_GPa": {"HSE06": 35, "DD-r²SCAN": 35, "r²SCAN": 34}}, {"transition": "(0/-1)", "above_the_valence_band_eV": {"HSE06": 1.51, "DD-r²SCAN": 1.74, "r²SCAN": 1.1}, "growth_of_its_distance_from_the_valence_band_meV_per_GPa": {"HSE06": 8, "DD-r²SCAN": 7, "r²SCAN": 6}, "growth_of_its_distance_from_the_conduction_band_meV_per_GPa": {"HSE06": 31, "DD-r²SCAN": 30, "r²SCAN": 29}}], "agreement_of_the_methods": "Each of the defect's volumes and slopes has 3 methods. Of the 17 that aren't close to zero, they agree on every sign, and their range is a median 5% of the largest size. They agree on the order of the charges' volumes.", "series_in_HSE06": {"hydrostatic_pressure": {"volume_change_%": [-1.5, 0.0, 1.5], "pressure_GPa": [3.09, 0.0, -2.88], "band_gap_eV": [3.341, 3.225, 3.11], "charge_+1": {"change_in_formation_energy_meV": [312, 0, -305], "the_same_at_the_conduction_band_meV": [428, 0, -420], "mean_distance_from_As_to_its_3_nearest_Ga_Å": [2.311, 2.32, 2.329], "mean_distance_from_Zn_to_its_3_nearest_N_Å": [1.928, 1.938, 1.948]}, "charge_0": {"change_in_formation_energy_meV": [324, 0, -317], "mean_distance_from_As_to_its_3_nearest_Ga_Å": [2.277, 2.286, 2.295], "mean_distance_from_Zn_to_its_3_nearest_N_Å": [1.953, 1.963, 1.973]}, "charge_-1": {"change_in_formation_energy_meV": [347, 0, -340], "mean_distance_from_As_to_its_3_nearest_Ga_Å": [2.24, 2.249, 2.258], "mean_distance_from_Zn_to_its_3_nearest_N_Å": [1.992, 2.003, 2.014]}, "(+1/0)_above_the_valence_band_eV": [0.483, 0.47, 0.459], "(0/-1)_above_the_valence_band_eV": [1.53, 1.508, 1.485]}, "biaxial_strain_on_(0 0 1)": {"strain_%": [-2.0, -1.0, 0.0, 1.0, 2.0], "stress_GPa": [-9.77, -4.71, 0.0, 4.37, 8.4], "volume_change_per_unit_strain": 1.52, "band_gap_eV": [3.321, 3.282, 3.225, 3.094, 2.944], "rise_of_the_valence_top_beyond_its_mean_slope_meV": [15, 4, 0, 62, 137], "charge_+1": {"change_in_formation_energy_meV": [500, 262, 0, -220, -482], "the_same_at_the_conduction_band_meV": [597, 319, 0, -351, -763], "mean_distance_from_As_to_its_3_nearest_Ga_Å": [2.309, 2.311, 2.32, 2.331, 2.358], "mean_distance_from_Zn_to_its_3_nearest_N_Å": [1.927, 1.93, 1.938, 1.947, 1.964]}, "charge_0": {"change_in_formation_energy_meV": [555, 281, 0, -288, -582], "mean_distance_from_As_to_its_3_nearest_Ga_Å": [2.268, 2.277, 2.286, 2.296, 2.307], "mean_distance_from_Zn_to_its_3_nearest_N_Å": [1.947, 1.955, 1.963, 1.972, 1.982]}, "charge_-1": {"change_in_formation_energy_meV": [609, 307, 0, -369, -747], "mean_distance_from_As_to_its_3_nearest_Ga_Å": [2.232, 2.24, 2.249, 2.258, 2.268], "mean_distance_from_Zn_to_its_3_nearest_N_Å": [1.983, 1.993, 2.003, 2.013, 2.023]}, "(+1/0)_above_the_valence_band_eV": [0.524, 0.489, 0.47, 0.403, 0.37], "(0/-1)_above_the_valence_band_eV": [1.562, 1.534, 1.508, 1.426, 1.342]}, "uniaxial_stress_along_[1 0 0]_unless_another_is_named": {"strain_%": [-1.0, 0.0, 1.0], "stress_GPa": [-3.15, 0.0, 3.02], "volume_change_per_unit_strain": 0.52, "band_gap_eV": [3.206, 3.225, 3.166], "rise_of_the_valence_top_beyond_its_mean_slope_meV": [39, 0, 36], "charge_+1": {"direction": ["[1 0 0]", null, "[0 1 0]"], "change_in_formation_energy_meV": [73, 0, -132], "the_same_at_the_conduction_band_meV": [54, 0, -190], "mean_distance_from_As_to_its_3_nearest_Ga_Å": [2.319, 2.32, 2.323], "mean_distance_from_Zn_to_its_3_nearest_N_Å": [1.937, 1.938, 1.943]}, "charge_0": {"direction": ["[1 0 0]", null, "[0 1 0]"], "change_in_formation_energy_meV": [69, 0, -138], "mean_distance_from_As_to_its_3_nearest_Ga_Å": [2.283, 2.286, 2.29], "mean_distance_from_Zn_to_its_3_nearest_N_Å": [1.962, 1.963, 1.969]}, "charge_-1": {"direction": ["[1 0 0]", null, "[0 1 0]"], "change_in_formation_energy_meV": [63, 0, -146], "mean_distance_from_As_to_its_3_nearest_Ga_Å": [2.246, 2.249, 2.252], "mean_distance_from_Zn_to_its_3_nearest_N_Å": [2.001, 2.003, 2.009]}, "(+1/0)_above_the_valence_band_eV": [0.466, 0.47, 0.463], "(0/-1)_above_the_valence_band_eV": [1.501, 1.508, 1.5]}}, "run_times": ["HSE06 relaxation and search for lower states of the perfect supercell, in the DFT code (300 atoms): 44 s on one H100.", "HSE06 relaxation and search for lower states, in the DFT code, 4 runs (300 atoms): 50 to 154 s each on one H100.", "HSE06 relaxations and searches for lower states under strain of the perfect supercell, in the DFT code, 4 runs (300 atoms): 83 to 145 s each on one H200.", "HSE06 relaxations and searches for lower states under strain, in the DFT code, 3 runs (300 atoms): 346 to 1,001 s each on one H100.", "DD-r²SCAN relaxation and search for lower states of the perfect supercell, in the DFT code (300 atoms): 58 s on one H200.", "DD-r²SCAN relaxation and search for lower states, in the DFT code, 3 runs (300 atoms): 70 to 274 s each on one H100.", "r²SCAN relaxation and search for lower states of the perfect supercell, in the DFT code (300 atoms): 103 s on 32 vCPUs (AMD EPYC).", "r²SCAN relaxation and search for lower states, in the DFT code, 3 runs (300 atoms): 157 to 847 s each on 32 vCPUs (AMD EPYC 9755)."]}